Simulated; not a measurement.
{"series": "Local modes of N_O–Zn_Ga in β-Ga₂O₃, by charge", "what_changes": "the charge", "about": "These values are gathered from the members' own records, and the series may have further members that aren't given here. A pair of members is compared in the methods that have both. The methods disagree on it if two put it in opposite orders, each by more than any stated margin, and it's otherwise too close to tell if one is within that margin. Signs are counted likewise. A percentage is null where the mean size is within the margin. Agreement between methods doesn't show that they're right.", "quantities": [{"quantity": "the harmonic wavenumber of the highest local vibrational mode of the defect's light atoms and their neighbours, in cm⁻¹", "methods_and_checks": ["Plane-wave PAW DFT in VASP, by finite displacements, in cells of 64 to 224 sites. Each method relaxes the defect itself, on one fixed lattice. A mode counts as local only outside the host's phonon bands, so a defect with none may still vibrate faster than one whose mode lies in a gap between them. Another method's value is for the mode that is highest in r²SCAN, though it may not be that method's own highest. It's r²SCAN's value times their ratio, which may be from a smaller cell or fewer k-points. A small v is a vacancy. For modes of heavier atoms, r²SCAN passed a check against 45 measured lines in semiconductors, with none in an oxide. It found no mode for one. Its harmonic values of the rest were 2.0% off on average and 9% at worst, and its changes between defects in one host were 8% off, with the right sign in 269 of the 270 that were over 3%. HSE06 was about 2% off, and PBEsol and RPBE 3 to 4% too low."], "members": [{"member": "+2", "note": "In r²SCAN it lies 62% above the host's phonon bands. The light atom with the largest share is N (55%), which is nearest to O at 1.28 Å and Zn at 2.15 Å.", "r²SCAN": 1310.0, "HSE06": 1438.0, "PBEsol": 1319.0, "RPBE": 1284.0}, {"member": "+3", "note": "In r²SCAN it lies 26% above the host's phonon bands. The light atom with the largest share is N (60%), which is nearest to O at 1.38 Å and O at 1.38 Å.", "r²SCAN": 1021.0, "HSE06": 1106.0, "PBEsol": 1008.0, "RPBE": 984.0}], "agreement": {"margin": 10.0, "all methods": {"on_each_member's_sign": {"agree": 2, "disagree": 0}, "on_each_pair's_order": {"agree": 1, "disagree": 0}}, "HSE06 against r²SCAN": {"on_each_member's_sign": {"agree": 2, "disagree": 0}, "on_each_pair's_order": {"agree": 1, "disagree": 0}, "mean_difference": 106.0, "mean_absolute_difference_as_percent_of_the_mean_size": 9.1, "mean_absolute_difference_in_changes_between_members_as_percent_of_their_mean_size": 14.9}, "PBEsol against r²SCAN": {"on_each_member's_sign": {"agree": 2, "disagree": 0}, "on_each_pair's_order": {"agree": 1, "disagree": 0}, "mean_difference": -2.0, "mean_absolute_difference_as_percent_of_the_mean_size": 0.9, "mean_absolute_difference_in_changes_between_members_as_percent_of_their_mean_size": 7.6}, "RPBE against r²SCAN": {"on_each_member's_sign": {"agree": 2, "disagree": 0}, "on_each_pair's_order": {"agree": 1, "disagree": 0}, "mean_difference": -31.5, "mean_absolute_difference_as_percent_of_the_mean_size": 2.7, "mean_absolute_difference_in_changes_between_members_as_percent_of_their_mean_size": 3.8}}}]}